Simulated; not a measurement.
{"property": "nucleation of a metal on a surface: a small cluster, flat against heaped", "metal": "Al", "atoms": 3, "substrate": "hydroxylated monoclinic HfO₂(-111), with 2.3 terminal OH and 2.3 bridging OH per nm²", "series": ["Al clusters on hydroxylated monoclinic HfO₂(-111), with 2.3 terminal OH and 2.3 bridging OH per nm², by the number of atoms", "Clusters of 3 atoms on hydroxylated monoclinic HfO₂(-111), with 2.3 terminal OH and 2.3 bridging OH per nm², by the metal", "Clusters of 3 Al atoms, by the substrate"], "slab": "The slab was cut from the bulk crystal, with 3 trilayers, of which the lowest is held. Water was split on it, at places that were sought with the learned potential PET-MAD and ranked in r²SCAN+rVV10. Its back has the same ending, which is held too. Its cell has 126 atoms. A terminal OH can lean over to bridge two Hf at almost no change of energy, so an adsorbate can move it. On the like face of ZrO₂ every OH is bridging.", "method": "Plane-wave PAW DFT, with a dipole correction, a 2×2 k-mesh and 0.03 eV of Gaussian smearing, from which the energies are extrapolated to none. r²SCAN+rVV10 (cutoff 570 eV) chose the structures. PBEsol (510 eV) and rev-vdW-DF2 (510 eV) relaxed those again wherever they give a value, with no wider search. All are on r²SCAN+rVV10's lattice. In the DFT code each final energy had a search for lower electronic states with collinear spins, which doesn't try every magnetic order. There is no spin–orbit, zero-point or thermal term, and no vibrations were calculated. The free atom is in each method's lowest state, which needn't be the real atom's.", "search": "The learned potentials PET-MAD-S v1.6.0 and PET-OMat-S v1.0.0 (with D3) and a third one relaxed 370 random, grown and altered starts, and any that split or came within 4.3 Å of its periodic image was dropped. r²SCAN+rVV10 at 450 eV on a 1×1 k-mesh shifted off Γ began to relax 21 of their low structures, and went on with 9, of which 4 had the full settings. A potential also chose some of the relaxations' steps, but every structure here ends on DFT's own forces (at most 0.06 eV/Å, or 0.08 in the other relaxed methods).", "definitions": "A cluster is heaped if an atom sits on top of others, or stands over 1.2 Å above one and clearly further from the slab, so an upright one counts. Any other is called flat, and can be tilted, puckered or even three-dimensional. Either may be a saddle. One under which a bond of the slab has parted counts apart, as reacted. Reactions, alloying and defects weren't searched for. But for their difference, the energies are of the lower of flat and heaped, and a positive binding is a gain.", "known_errors": "This method missed our own marks against measurements. In r²SCAN+rVV10, dimers' binding on metals had a median error of 47% (0.09 eV; always guessing the measured median gives 34%), too strong in 6 of 14, with the right sign in 10 of 11 changes over 0.1 eV. Lone atoms' binding, nearly all on metals, had a median error of 26% (0.53 eV; always guessing the measured median gives 15%), too strong in 21 of 26, with the right sign in 48 of 62 changes over 0.1 eV. Whether the flat cluster of six is the lower gave the observed wetting in 50 of 59 pairs, and wrongly said 'wets' in 9 and 'does not wet' in 0, while guessing that metals alone are wetted gets 50. No nitride, silica or passivated face was among these. A search of twice the effort from another seed, on 25 random pairs of this sort, ended over 0.1 eV lower for 8 of 129 structures and as much higher for 1 (by at most 1.2 eV, or 11% of that one's binding against free atoms). It found 6 forms that the first hadn't, and missed 3. With a denser mesh (and a metal one layer thicker) or a wider sheet, the binding per atom of 12 clusters of four against free atoms moved by at most 0.09 eV (2%). Heaped less flat moved by at most 0.11 eV (10% of its mean size), but for one case whose new search missed the lowest heap, by 2.0 eV.", "doubts": ["Some of these results are doubtful; see the notes after them."], "energies_eV": {"heaped less flat, for the whole cluster (positive if flat is lower)": {"r²SCAN+rVV10": 0.18, "PBEsol": 0.08, "rev-vdW-DF2": 0.13}, "binding per atom, against lone adatoms": {"r²SCAN+rVV10": 0.15, "PBEsol": 0.26, "rev-vdW-DF2": 0.17}, "binding of the last atom, against a lone adatom": {"r²SCAN+rVV10": 0.61, "PBEsol": 0.63, "rev-vdW-DF2": 0.55}, "energy per atom over the bulk metal": {"r²SCAN+rVV10": 1.14, "PBEsol": 1.24, "rev-vdW-DF2": 1.04}, "binding per atom, against free atoms": {"r²SCAN+rVV10": 2.6, "PBEsol": 2.57, "rev-vdW-DF2": 2.31}}, "agreement_on_the_sign": {"heaped less flat, for the whole cluster (positive if flat is lower)": "all 3 methods agree", "binding per atom, against lone adatoms": "all 3 methods agree"}, "reacted_over_the_lowest_intact_in_r²SCAN+rVV10_eV": -1.69, "structures_in_r²SCAN+rVV10": {"surface_cell_ang": [[11.87, 0.0], [-4.94, 11.03]], "flat": {"shape": "planar", "raised_atoms": 0, "distances_between_neighbours_ang": [2.72, 2.95], "each_atom's_nearest_in_the_slab_ang": ["O 2.01", "O 1.97, O 1.97", "O 1.89, O 1.94"], "heights_over_the_clean_slab's_highest_atom_but_H_ang": [0.65, 0.28, 0.37], "largest_move_of_a_slab_atom_but_H_ang": 0.61, "bader_charge_e": 1.67, "atoms'_Hirshfeld_moments_muB": [0.5, 0.0, 0.0], "moment_of_the_cell_muB": 1.0, "highest_filled_and_lowest_empty_level_on_the_mesh_from_the_vacuum_eV": [-3.87, -2.76], "binding_within_the_cluster_lifted_off_and_frozen_eV": 3.25, "binding_of_that_frozen_cluster_to_the_slab_eV": 4.54, "distance_to_its_periodic_image_ang": 6.9, "atoms_from_its_middle_ang": ["Al 2.55 -0.02 0.22", "Al -0.03 -0.79 -0.15", "Al -2.52 0.81 -0.07"], "nearest_slab_atoms_ang": ["O -2.55 0.60 -1.95", "O -4.41 0.53 -0.34", "O -0.13 -0.80 -2.12", "O 0.57 -2.66 -0.32", "O 2.88 0.95 -1.50", "H 1.40 -2.71 0.18", "H -5.07 0.77 0.33", "O 0.11 1.84 -1.14", "Hf 3.97 -1.10 -1.97", "Hf -1.64 2.67 -2.07", "Hf -2.18 -1.46 -2.31", "Hf 1.04 -2.62 -2.44", "Hf -4.66 1.03 -2.44", "Hf 1.12 0.84 -2.69", "H 0.58 2.52 -0.60"]}, "heaped": {"shape": "planar", "raised_atoms": 1, "distances_between_neighbours_ang": [2.49, 2.53, 2.62], "each_atom's_nearest_in_the_slab_ang": ["O 1.92", "O 1.87, O 1.89", "H 2.90, O 3.05"], "heights_over_the_clean_slab's_highest_atom_but_H_ang": [0.67, 0.56, 1.85], "largest_move_of_a_slab_atom_but_H_ang": 0.25, "atoms'_Hirshfeld_moments_muB": [0.1, 0.1, 0.4], "moment_of_the_cell_muB": 1.0, "highest_filled_and_lowest_empty_level_on_the_mesh_from_the_vacuum_eV": [-4.09, -3.22], "binding_within_the_cluster_lifted_off_and_frozen_eV": 4.18, "binding_of_that_frozen_cluster_to_the_slab_eV": 3.42, "distance_to_its_periodic_image_ang": 9.7, "atoms_from_its_middle_ang": ["Al -0.60 1.30 -0.36", "Al -0.56 -1.31 -0.47", "Al 1.16 0.01 0.83"], "nearest_slab_atoms_ang": ["O -2.24 -2.04 -0.88", "O -0.07 -1.95 -2.17", "O -0.26 2.17 -2.03", "H -2.94 -1.66 -0.32", "H 3.19 0.07 -1.25", "Hf 0.90 0.16 -2.57", "Hf -2.13 -1.35 -2.98", "O 2.71 -0.66 -1.71", "H -2.54 3.76 -1.25", "O -3.06 3.01 -1.66", "Hf -2.01 2.00 -3.26"]}, "reacted": {"shape": "planar", "distances_between_neighbours_ang": [2.59, 2.67, 2.77], "each_atom's_nearest_in_the_slab_ang": ["O 1.91, O 1.91", "H 1.60, O 1.82", "O 1.88, O 2.02"], "heights_over_the_clean_slab's_highest_atom_but_H_ang": [0.53, 0.98, 0.35], "slab_bonds_parted": {"H–O": 1}, "largest_move_of_a_slab_atom_but_H_ang": 1.15, "bader_charge_e": 2.79, "atoms'_Hirshfeld_moments_muB": [-0.3, 0.0, -0.1], "moment_of_the_cell_muB": -1.0, "highest_filled_and_lowest_empty_level_on_the_mesh_from_the_vacuum_eV": [-3.25, -2.56], "distance_to_its_periodic_image_ang": 9.5, "atoms_from_its_middle_ang": ["Al -1.58 0.21 -0.09", "Al 0.88 1.15 0.36", "Al 0.69 -1.36 -0.27"], "nearest_slab_atoms_ang": ["H 1.51 2.13 1.46", "O 1.32 1.58 -1.35", "O 1.79 -2.87 -0.46", "O -3.38 0.70 -0.49", "O -1.51 0.29 -2.00", "O 0.98 -1.13 -2.25", "H 2.61 -2.93 0.05", "H -4.03 0.95 0.16", "Hf -1.14 -1.82 -2.40", "Hf -0.49 2.31 -2.18", "Hf 2.07 -2.97 -2.63", "O 0.08 -3.56 -2.48", "Hf -3.55 0.74 -2.63"]}}, "lone_adatom": {"binding_against_the_free_atom_eV": {"r²SCAN+rVV10": 2.44, "PBEsol": 2.31, "rev-vdW-DF2": 2.14}, "in_r²SCAN+rVV10": {"each_atom's_nearest_in_the_slab_ang": ["O 1.92, O 1.94"], "heights_over_the_clean_slab's_highest_atom_but_H_ang": [0.53], "largest_move_of_a_slab_atom_but_H_ang": 0.5, "bader_charge_e": 0.71, "atoms'_Hirshfeld_moments_muB": [0.3], "moment_of_the_cell_muB": 1.0, "highest_filled_and_lowest_empty_level_on_the_mesh_from_the_vacuum_eV": [-3.63, -2.5]}}, "free_atom's_unpaired_electrons": {"r²SCAN+rVV10": 1.0, "PBEsol": 1.0, "rev-vdW-DF2": 1.0, "HSE06+D3(BJ)": 1.0}, "bulk_metal_cohesive_energy_eV": {"r²SCAN+rVV10": 3.74, "PBEsol": 3.81, "rev-vdW-DF2": 3.35}, "clean_slab_in_r²SCAN+rVV10": {"band_edges_from_the_vacuum_on_a_2x2_mesh_through_Gamma_eV": [-7.01, -2.15]}, "other_runs": "Those of the lone adatom, the clean slab and the other references are in this pair's record of two atoms, and each smaller cluster's in its own.", "notes_on_the_results": {"doubts": ["With 2 and 3 Al a reacted structure lies lower in r²SCAN+rVV10, so the intact ones that the energies use are only metastable."]}, "run_times": ["relaxations with a learned potential, and not DFT, 4 runs (129 atoms): 1 to 27 s each on one shared H100.", "search for a cluster's structures on the learned potential PET-MAD-S v1.6.0 (129 atoms): 1,429 s on 8 vCPUs (AMD EPYC).", "search for a cluster's structures on the learned potential PET-OMat-S v1.0.0 (129 atoms): 1,228 s on 8 vCPUs (AMD EPYC).", "r²SCAN+rVV10 points of a first look at a cluster, in the DFT code, 10 runs (129 atoms): 187 to 567 s each on 8 vCPUs (AMD EPYC, AMD EPYC 9755, Intel Xeon).", "r²SCAN+rVV10 points of a first look at a cluster (first steps chosen on PET-MAD-S v1.6.0, corrected to them), in the DFT code, 5 runs (129 atoms): 373 to 930 s each on 8 vCPUs (AMD EPYC, AMD EPYC 9755, Intel Xeon).", "r²SCAN+rVV10 points of a first look at a cluster (first steps chosen on PET-OMat-S v1.0.0, corrected to them), in the DFT code, 6 runs (129 atoms): 426 to 1,364 s each on 8 vCPUs (AMD EPYC 9755, Intel Xeon).", "r²SCAN+rVV10 points that relax a cluster, in the DFT code, 7 runs (129 atoms): 117 to 651 s each on 8 vCPUs (AMD EPYC, Intel Xeon).", "r²SCAN+rVV10 points that relax a cluster (first steps chosen on PET-MAD-S v1.6.0, corrected to them), in the DFT code (129 atoms): 1,715 s on 8 vCPUs (Intel Xeon).", "r²SCAN+rVV10 points that relax a cluster (first steps chosen on PET-OMat-S v1.0.0, corrected to them), in the DFT code (129 atoms): 920 s on 8 vCPUs (AMD EPYC).", "r²SCAN+rVV10 points that relax a cluster, with the search for lower states, in the DFT code, 3 runs (129 atoms): 975 to 1,894 s each on 16 vCPUs (AMD EPYC, Intel Xeon).", "r²SCAN+rVV10 points that relax a cluster, with the search for lower states (first steps chosen on PET-OMat-S v1.0.0, corrected to them), in the DFT code (129 atoms): 2,264 s on 16 vCPUs (Intel Xeon).", "PBEsol points that relax a cluster, with the search for lower states, in the DFT code, 2 runs (129 atoms): 517 to 1,521 s each on 16 vCPUs (AMD EPYC, Intel Xeon).", "rev-vdW-DF2 points that relax a cluster, with the search for lower states, in the DFT code, 2 runs (129 atoms): 543 to 673 s each on 16 vCPUs (AMD EPYC).", "r²SCAN+rVV10 single points of a cluster lifted off its slab, with the search for lower states, in the DFT code, 2 runs (3 atoms): 189 to 193 s each on 8 vCPUs (Intel Xeon)."]}